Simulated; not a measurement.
{"series": "The 180° wall on (31-40), an IDB* with a kink every 3½ cells, whose step moves those kinks, in bulk SiC that is strained across its polar axis", "what_changes": "the biaxial strain", "about": "These values are gathered from the members' own records, and the series may have further members that aren't given here. A pair of members is compared in the methods that have both. The methods disagree on it if two put it in opposite orders, each by more than any stated margin, and it's otherwise too close to tell if one is within that margin. Signs are counted likewise. A percentage is null where the mean size is within the margin. Agreement between methods doesn't show that they're right.", "quantities": [{"quantity": "the wall's energy, in mJ/m²", "methods_and_checks": ["Plane-wave PAW DFT at 0 K in the DFT code. r²SCAN+rVV10, r²SCAN and PBEsol each have their own structures, and the LDA and HSE06 are single points on the first's, scaled to their own lattices. No directly measured wall energy was found to check these against."], "members": [{"member": "−4%", "r²SCAN+rVV10": 633.8, "r²SCAN": 611.9, "PBEsol": 636.4, "LDA": 659.4, "HSE06": 642.6}, {"member": "−2%", "r²SCAN+rVV10": 583.3, "r²SCAN": 563.4, "PBEsol": 582.7, "LDA": 604.2, "HSE06": 589.7}, {"member": "0%", "r²SCAN+rVV10": 530.5, "r²SCAN": 512.5, "PBEsol": 526.4, "LDA": 546.2, "HSE06": 534.5}, {"member": "+2%", "r²SCAN+rVV10": 479.2, "r²SCAN": 462.9, "PBEsol": 471.5, "LDA": 489.9, "HSE06": 481.3}, {"member": "+4%", "r²SCAN+rVV10": 430.2, "r²SCAN": 415.5, "PBEsol": 419.2, "LDA": 436.5, "HSE06": 430.2}], "agreement": {"margin": 2.0, "all methods": {"on_each_member's_sign": {"agree": 5, "disagree": 0}, "on_each_pair's_order": {"agree": 10, "disagree": 0}}, "r²SCAN against r²SCAN+rVV10": {"on_each_member's_sign": {"agree": 5, "disagree": 0}, "on_each_pair's_order": {"agree": 10, "disagree": 0}, "mean_difference": -18.2, "mean_absolute_difference_as_percent_of_the_mean_size": 3.4, "mean_absolute_difference_in_changes_between_members_as_percent_of_their_mean_size": 3.5}, "PBEsol against r²SCAN+rVV10": {"on_each_member's_sign": {"agree": 5, "disagree": 0}, "on_each_pair's_order": {"agree": 10, "disagree": 0}, "mean_difference": -4.16, "mean_absolute_difference_as_percent_of_the_mean_size": 1.0, "mean_absolute_difference_in_changes_between_members_as_percent_of_their_mean_size": 6.7}, "LDA against r²SCAN+rVV10": {"on_each_member's_sign": {"agree": 5, "disagree": 0}, "on_each_pair's_order": {"agree": 10, "disagree": 0}, "mean_difference": 15.8, "mean_absolute_difference_as_percent_of_the_mean_size": 3.0, "mean_absolute_difference_in_changes_between_members_as_percent_of_their_mean_size": 9.5}, "HSE06 against r²SCAN+rVV10": {"on_each_member's_sign": {"agree": 5, "disagree": 0}, "on_each_pair's_order": {"agree": 10, "disagree": 0}, "mean_difference": 4.26, "mean_absolute_difference_as_percent_of_the_mean_size": 0.8, "mean_absolute_difference_in_changes_between_members_as_percent_of_their_mean_size": 4.3}}}, {"quantity": "the barrier to one step of the whole wall, in mJ/m²", "methods_and_checks": ["Plane-wave PAW DFT at 0 K in the DFT code. r²SCAN+rVV10, r²SCAN and PBEsol each have their own structures, and the LDA and HSE06 are single points on the first's, scaled to their own lattices. These barriers are for a periodic cell, and none has been checked against a measurement. In AlN eight defects' effects on one changed by 100% of their mean size, on average, in a cell of twice the area."], "members": [{"member": "−4%", "r²SCAN+rVV10": 353.8, "r²SCAN": 352.8, "PBEsol": 335.4, "LDA": 345.8, "HSE06": 360.7}, {"member": "−2%", "r²SCAN+rVV10": 312.3, "r²SCAN": 312.1, "PBEsol": 292.8, "LDA": 301.9, "HSE06": 317.9}, {"member": "0%", "r²SCAN+rVV10": 281.3, "r²SCAN": 281.5, "PBEsol": 263.5, "LDA": 269.1, "HSE06": 286.4}, {"member": "+2%", "r²SCAN+rVV10": 257.5, "r²SCAN": 258.4, "PBEsol": 236.7, "LDA": 243.8, "HSE06": 262.3}, {"member": "+4%", "r²SCAN+rVV10": 239.6, "r²SCAN": 240.9, "PBEsol": 218.0, "LDA": 224.3, "HSE06": 244.1}], "agreement": {"margin": 2.0, "all methods": {"on_each_member's_sign": {"agree": 5, "disagree": 0}, "on_each_pair's_order": {"agree": 10, "disagree": 0}}, "r²SCAN against r²SCAN+rVV10": {"on_each_member's_sign": {"agree": 5, "disagree": 0}, "on_each_pair's_order": {"agree": 10, "disagree": 0}, "mean_difference": 0.24, "mean_absolute_difference_as_percent_of_the_mean_size": 0.2, "mean_absolute_difference_in_changes_between_members_as_percent_of_their_mean_size": 2.0}, "PBEsol against r²SCAN+rVV10": {"on_each_member's_sign": {"agree": 5, "disagree": 0}, "on_each_pair's_order": {"agree": 10, "disagree": 0}, "mean_difference": -19.6, "mean_absolute_difference_as_percent_of_the_mean_size": 6.8, "mean_absolute_difference_in_changes_between_members_as_percent_of_their_mean_size": 3.5}, "LDA against r²SCAN+rVV10": {"on_each_member's_sign": {"agree": 5, "disagree": 0}, "on_each_pair's_order": {"agree": 10, "disagree": 0}, "mean_difference": -11.9, "mean_absolute_difference_as_percent_of_the_mean_size": 4.1, "mean_absolute_difference_in_changes_between_members_as_percent_of_their_mean_size": 6.3}, "HSE06 against r²SCAN+rVV10": {"on_each_member's_sign": {"agree": 5, "disagree": 0}, "on_each_pair's_order": {"agree": 10, "disagree": 0}, "mean_difference": 5.38, "mean_absolute_difference_as_percent_of_the_mean_size": 1.9, "mean_absolute_difference_in_changes_between_members_as_percent_of_their_mean_size": 2.0}}}]}